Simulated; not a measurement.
{"material": "P-62m Pd₂Ge(10-11) on F-43m ScAuSn(110)", "family": "metals on semiconductors and insulators", "design": {"substrate": "ScAuSn", "film": "Pd2Ge", "fit": 1}, "method": "One abrupt interface between two stoichiometric slabs in vacuum, at 0 K, with the film strained to the substrate. Indices are on the axes of each space group's standard setting. Each crystal was relaxed beforehand in r²SCAN+rVV10 in VASP. The learned potential PET-MAD ranked its faces and endings, and with D3 chose the arrangement, and but for magnetic metals and some other magnets set the film's thinning and inner displacements and each slab's far face, which DFT holds as they are. r²SCAN+rVV10 in our DFT code (PAW, 480 eV, dipole correction) relaxed up to 6 Å on each side of the interface, and the same atoms of each slab alone, for up to three pairs of endings. The values are those of the pair with the highest work of separation less the cost of its two cuts, which is the potential's less what the bare slabs gain in DFT. Band edges are those of the unstrained bulk crystals in HSE06, plus any spin–orbit shift from r²SCAN in VASP, lined up by the atoms' potentials in each slab's middle, and followed to the interface along any field there.", "check_against_measurements": {"summary": "The barriers were compared with published measurements on 249 pairs, whatever face was measured and with a pair's two barriers related by its measured gap, and were 0.45 eV off for electrons and 0.53 for holes (root mean square), with the largest misses on wide gaps. Their differences between two substrates under one metal beat predicting none, though for electrons only narrowly without the gaps of over 5 eV, but those between two metals on one substrate didn't: they were 0.44 eV off against 0.38, though 70% of those measured at 0.2 eV or more had the right sign. The works were compared with those of 62 pairs, mostly from liquid drops on ceramics or glass and then raised by 28% (the median by which the solid metals' calculated surface energies exceed their liquids' measured surface tensions), and were 0.76 J/m² too high on average, most of all on nitrides, SiC and diamond, and their differences were worse than predicting none (1.04 against 0.54 J/m²). The dipole is unchecked. Where two metals' barriers were calculated to differ by 0.65 eV or more, the measured difference was typically a third of that, so a ranking of metals is the calculation's, and may not hold in real contacts. The 25 electron barriers that were calculated at 0.6 eV or less, with 1.5 eV or more for holes, were 0.5 eV too low on average. About a fifth of the library was added after this comparison: most of its magnets, ordered alloys and semimetals, every crystal of over 24 atoms, and those with Pr, Nd or a noble gas. Eleven electron barriers with those metals, seven of them Cr's, were then 0.77 eV off, or 0.43 without Cr on BN, which was 2.2 eV too low. Three more were stopped unfinished.", "properties": {"electron barrier": {"bar": "missed, with an error in a change of substrate of 0.63 eV, against a bar of 0.40 and 1.31 for predicting no change", "least_change_taken_as_resolved": "0.65 eV"}, "hole barrier": {"bar": "missed, with an error in a change of substrate of 0.80 eV, against a bar of 0.40 and 1.71 for predicting no change", "least_change_taken_as_resolved": "0.8 eV"}}, "failed": {"a barrier's change between two metals on one substrate": "an error of 0.44 eV, against a bar of 0.40 and 0.38 for predicting no change", "work of separation": "an error in a change of 1.04 J/m², against a bar of 0.45 and 0.54 for predicting no change"}}, "known_limit": "Against measurements of liquid metals on crystals with a gap, this method's works of separation did worse than predicting no change. They are those of ideal, clean faces, and can be many times the measured ones, above all on diamond, SiC and nitrides. Our DFT code often warns that a k-mesh, which is shifted off Γ, lacks the crystal's symmetry. For 107 bulk crystals with that warning, the HSE06 gaps were within 0.1 eV of VASP's. Its effect on the slabs is untested.", "warnings": ["Nothing tests how far the two crystals would react in time, or whether this interface could be grown. Other faces, endings or oxygen contents can give very different values."], "caution": "Some of these results are doubtful; see the notes after them.", "substrate": {"formula": "ScAuSn", "space_group": "F-43m", "lattice_lengths_A": [6.45, 6.45, 6.45], "face": "(110)", "cells_in_the_ending": 1, "outer_planes_before_relaxing": "ScAuSn, ScAuSn at 2.3 Å", "on_the_relaxed_bare_face": "each element's outermost atom lies at a depth of 0.0 Å for Sn, 0.3 Å for Sc and 0.3 Å for Au", "hse06_gap_eV": 0.16, "r2scan_rvv10_gap_without_spin_orbit_coupling_eV": 0.22, "spin_orbit_coupling_included": true, "bare_ionisation_energy_eV": 4.16, "bare_electron_affinity_eV": 4.01}, "film": {"formula": "Pd2Ge", "space_group": "P-62m", "lattice_lengths_A": [6.668, 6.668, 3.485], "face": "(10-11)", "cells_in_the_ending": 1, "outer_planes_before_relaxing": "Pd, Pd at 0.3 Å, PdGe at 0.9 Å, PdGe at 1.5 Å", "on_the_relaxed_bare_face": "each element's outermost atom lies at a depth of 0.0 Å for Pd and 0.9 Å for Ge", "note": "The lattice lengths are the unstrained crystal's, and the bare levels the strained film's.", "bare_work_function_eV": 4.54}, "fit": "2 cells of Pd₂Ge(10-11) on 3 of ScAuSn(110), with [1-210] along [001], in 88.2 Å² and 162 atoms; the film is strained by +1.4% and −3.3% in the plane and +1.9% along its normal", "values": {"electron_barrier_eV": 0.31, "hole_barrier_eV": -0.16, "work_of_separation_J_per_m2": 2.42, "shortest_distance_across_A": 2.6, "interface_dipole_eV": 0.22}, "standard_errors": {"electron_barrier_eV": 0.16, "hole_barrier_eV": 0.16, "interface_dipole_eV": 0.16}, "definitions": {"electron_barrier_eV": "The substrate's conduction edge less the Fermi level.", "hole_barrier_eV": "The Fermi level less the substrate's valence edge.", "work_of_separation_J_per_m2": "The energy to part the interface into two relaxed slabs, with the film still strained.", "shortest_distance_across_A": "The shortest distance between an atom of the substrate and one of the film.", "interface_dipole_eV": "How far joining raises the film's levels against the substrate's, from where a common vacuum level puts them.", "standard_errors": "Rough allowances for tied endings, a field in a slab, charge in r²SCAN's bands or a semimetal's gap on the k-mesh. They aren't statistical, and leave out the method's own error."}, "search": ["the learned potential PET-MAD, with D3's dispersion, relaxed 48 placings of 3 pairs of endings, and has a work of separation of 2.51 J/m² for this one", "ScAuSn ends, before relaxing and in one cell of its face, in ScAuSn, ScAuSn at 2.3 Å", "Pd₂Ge ends, before relaxing and in one cell of its face, in Pd, Pd at 0.3 Å, PdGe at 0.9 Å, PdGe at 1.5 Å"], "other_endings": ["in the same DFT with Pd₂Ge ending in Pd, PdGe at 0.6 Å, PdGe at 1.2 Å, PdGe at 1.8 Å, which ranks 0.18 J/m² behind: electron barrier 0.32 eV, hole barrier −0.17 eV, dipole +0.23 eV and work of separation 2.24 J/m², with a bare work function of 4.56 eV for Pd₂Ge and Pd–Sn nearest across (its joined cell's furthest atom, of Pd, moved 0.50 Å; less sure, for a negative barrier)", "in the same DFT with Pd₂Ge ending in PdGe, PdGe at 0.7 Å, PdGe at 1.3 Å, Pd at 1.9 Å, which ranks 0.41 J/m² behind: electron barrier 0.29 eV, hole barrier −0.14 eV, dipole +0.31 eV and work of separation 2.05 J/m², with a bare work function of 4.61 eV for Pd₂Ge and Ge–Au nearest across (its joined cell's furthest atom, of Ge, moved 0.56 Å; less sure, for a negative barrier)"], "bonding": "shortest distance across 2.60 Å (Pd–Sn, the film's atom first); contacts within 1.17 times their covalent radii and 0.7 Å of both atoms' shortest: Pd–Sn 6.8 per nm² at 2.60–3.21 Å, Pd–Sc 10.2 per nm² at 2.62–3.26 Å, Pd–Au 6.8 per nm² at 2.71–3.05 Å, Ge–Sc 3.4 per nm² at 2.89–3.31 Å, Ge–Au 1.1 per nm² at 2.92 Å", "structure": {"cell_A": [[0.0, 6.45, 0.0], [-13.682, 0.0, 0.0], [0.0, 0.0, 48.0]], "symbols": "Sc Au Sn Sc Au Sn Sc Au Sn Sc Au Sn Sc Au Sn Sc Au Sn Sc Au Sn Sc Au Sn Sc Au Sn Sc Au Sn Sc Au Sn Sc Au Sn Sc Au Sn Sc Au Sn Sc Au Sn Sc Au Sn Sc Au Sn Sc Au Sn Sc Au Sn Sc Au Sn Sc Au Sn Sc Au Sn Sc Au Sn Sc Au Sn Sc Au Sn Sc Au Sn Sc Au Sn Sc Au Sn Sc Au Sn Sc Au Sn Pd Pd Ge Pd Ge Ge Pd Pd Pd Pd Pd Ge Pd Ge Ge Pd Pd Pd Pd Pd Ge Pd Ge Ge Pd Pd Pd Pd Pd Ge Pd Ge Ge Pd Pd Pd Pd Pd Ge Pd Ge Ge Pd Pd Pd Pd Pd Ge Pd Ge Ge Pd Pd Pd Pd Pd Ge Pd Ge Ge Pd Pd Pd Pd Pd Ge Pd Ge Ge Pd Pd Pd", "substrate_atoms": 90, "positions_from_the_learned_potential_A": [[-6.84, 3.28, 7.45], [-9.12, 4.96, 7.4], [-6.85, 0.13, 7.12], [-9.12, 0.0, 9.61], [-6.84, 1.58, 9.64], [-9.12, 3.2, 9.62], [-6.84, 3.22, 11.91], [-9.12, 4.84, 11.91], [-6.84, 0.0, 11.91], [-4.56, 0.0, 14.19], [-6.84, 1.61, 14.19], [-9.12, 3.22, 14.19], [-6.84, 3.22, 16.47], [-4.56, 4.84, 16.47], [-6.84, 0.0, 16.47], [-9.12, 0.0, 18.75], [-6.84, 1.61, 18.75], [-4.56, 3.22, 18.75], [-6.84, 3.22, 21.03], [-9.12, 4.84, 21.03], [-6.84, 0.0, 21.03], [-9.12, 0.0, 23.31], [-6.84, 1.61, 23.31], [-9.12, 3.22, 23.31], [-6.8, 3.23, 25.6], [-9.14, 4.88, 25.62], [-6.86, 6.39, 25.51], [-9.13, 6.29, 28.37], [-6.81, 1.49, 27.72], [-9.02, 3.09, 27.68], [-2.28, 3.28, 7.45], [-4.56, 4.96, 7.4], [-2.29, 0.13, 7.12], [-4.56, 0.0, 9.61], [-2.28, 1.58, 9.64], [-4.56, 3.2, 9.62], [-2.28, 3.22, 11.91], [-4.56, 4.84, 11.91], [-2.28, 0.0, 11.91], [-0.0, 0.0, 14.19], [-2.28, 1.61, 14.19], [-4.56, 3.22, 14.19], [-2.28, 3.22, 16.47], [-0.0, 4.84, 16.47], [-2.28, 0.0, 16.47], [-4.56, 0.0, 18.75], [-2.28, 1.61, 18.75], [-0.0, 3.22, 18.75], [-2.28, 3.22, 21.03], [-4.56, 4.84, 21.03], [-2.28, 0.0, 21.03], [-4.56, 0.0, 23.31], [-2.28, 1.61, 23.31], [-4.56, 3.22, 23.31], [-2.32, 3.18, 25.66], [-4.53, 4.8, 25.56], [-2.26, 6.44, 25.57], [-4.54, 0.11, 27.61], [-2.33, 1.6, 27.97], [-4.58, 3.41, 28.12], [-11.4, 3.28, 7.45], [-0.0, 4.96, 7.4], [-11.41, 0.13, 7.12], [-13.68, 0.0, 9.61], [-11.4, 1.58, 9.64], [-0.0, 3.2, 9.62], [-11.4, 3.22, 11.91], [0.0, 4.84, 11.91], [-11.4, 0.0, 11.91], [-9.12, 0.0, 14.19], [-11.4, 1.61, 14.19], [0.0, 3.22, 14.19], [-11.4, 3.22, 16.47], [-9.12, 4.84, 16.47], [-11.4, 0.0, 16.47], [0.0, 0.0, 18.75], [-11.4, 1.61, 18.75], [-9.12, 3.22, 18.75], [-11.4, 3.22, 21.03], [0.0, 4.84, 21.03], [-11.4, 0.0, 21.03], [0.0, 0.0, 23.31], [-11.4, 1.61, 23.31], [0.0, 3.22, 23.31], [-11.42, 3.24, 25.57], [-0.0, 4.85, 25.58], [-11.39, 6.44, 25.59], [-0.03, 6.43, 27.94], [-11.4, 1.56, 27.73], [-0.15, 3.28, 27.84], [-1.94, 5.83, 40.88], [-4.48, 4.64, 40.48], [-4.13, 0.57, 40.42], [-6.6, 6.42, 39.87], [-6.73, 3.84, 40.19], [-2.37, 3.89, 39.46], [-2.06, 1.54, 39.24], [-4.75, 2.39, 38.91], [-0.68, 5.42, 38.44], [-3.53, 5.81, 38.11], [-6.16, 4.65, 37.76], [-5.89, 0.62, 37.43], [-1.6, 3.2, 36.94], [-1.59, 0.67, 36.94], [-4.22, 3.88, 36.48], [-3.87, 1.49, 36.26], [-6.49, 2.58, 35.75], [-2.58, 5.39, 35.45], [-5.47, 5.8, 35.12], [-1.28, 1.48, 34.65], [-0.88, 3.91, 34.45], [-3.52, 3.22, 33.93], [-3.54, 0.68, 33.93], [-6.08, 3.89, 33.44], [-5.77, 1.5, 33.11], [-1.58, 5.79, 32.72], [-4.43, 5.42, 32.4], [-0.66, 2.67, 32.21], [-3.2, 1.54, 31.61], [-2.74, 3.91, 31.35], [-5.35, 3.24, 30.8], [-5.31, 0.64, 30.72], [-1.19, 0.65, 30.53], [-0.6, 4.7, 30.14], [-3.27, 5.82, 29.76], [-6.36, 5.45, 29.26], [-8.78, 2.61, 40.88], [-11.32, 1.42, 40.48], [-10.97, 3.8, 40.42], [-13.44, 3.2, 39.87], [-13.57, 0.61, 40.19], [-9.21, 0.66, 39.46], [-8.9, 4.77, 39.24], [-11.59, 5.61, 38.91], [-7.52, 2.19, 38.44], [-10.37, 2.58, 38.11], [-13.01, 1.42, 37.76], [-12.73, 3.85, 37.43], [-8.44, 6.42, 36.94], [-8.43, 3.9, 36.94], [-11.06, 0.66, 36.48], [-10.72, 4.72, 36.26], [-13.34, 5.81, 35.75], [-9.42, 2.17, 35.45], [-12.31, 2.58, 35.12], [-8.14, 4.73, 34.61], [-7.72, 0.68, 34.42], [-10.47, 6.44, 33.98], [-10.43, 3.86, 33.96], [-13.02, 0.65, 33.4], [-12.61, 4.72, 33.08], [-8.41, 2.58, 32.78], [-11.41, 2.17, 32.4], [-7.24, 5.73, 32.09], [-9.85, 4.74, 31.75], [-9.55, 0.68, 31.6], [-11.36, 6.33, 30.02], [-12.0, 4.1, 30.72], [-7.91, 3.89, 30.42], [-7.57, 1.45, 30.31], [-10.12, 2.58, 29.98], [-12.96, 2.01, 29.94]], "relaxed_positions_A": [[-6.84, 3.28, 7.45], [-9.12, 4.96, 7.4], [-6.85, 0.13, 7.12], [-9.12, 0.0, 9.61], [-6.84, 1.58, 9.64], [-9.12, 3.2, 9.62], [-6.84, 3.22, 11.91], [-9.12, 4.84, 11.91], [-6.84, 0.0, 11.91], [-4.56, 0.0, 14.19], [-6.84, 1.61, 14.19], [-9.12, 3.22, 14.19], [-6.84, 3.22, 16.47], [-4.56, 4.84, 16.47], [-6.84, 0.0, 16.47], [-9.12, 0.0, 18.75], [-6.84, 1.61, 18.75], [-4.56, 3.22, 18.75], [-6.84, 3.22, 21.03], [-9.12, 4.84, 21.03], [-6.84, 0.0, 21.03], [-9.12, 0.0, 23.31], [-6.84, 1.61, 23.31], [-9.12, 3.22, 23.31], [-6.79, 3.23, 25.61], [-9.14, 4.88, 25.61], [-6.87, 6.41, 25.54], [-9.15, 6.31, 28.41], [-6.81, 1.51, 27.76], [-9.01, 3.12, 27.69], [-2.28, 3.28, 7.45], [-4.56, 4.96, 7.4], [-2.29, 0.13, 7.12], [-4.56, 0.0, 9.61], [-2.28, 1.58, 9.64], [-4.56, 3.2, 9.62], [-2.28, 3.22, 11.91], [-4.56, 4.84, 11.91], [-2.28, 0.0, 11.91], [0.0, 0.0, 14.19], [-2.28, 1.61, 14.19], [-4.56, 3.22, 14.19], [-2.28, 3.22, 16.47], [0.0, 4.84, 16.47], [-2.28, 0.0, 16.47], [-4.56, 0.0, 18.75], [-2.28, 1.61, 18.75], [0.0, 3.22, 18.75], [-2.28, 3.22, 21.03], [-4.56, 4.84, 21.03], [-2.28, 0.0, 21.03], [-4.56, 0.0, 23.31], [-2.28, 1.61, 23.31], [-4.56, 3.22, 23.31], [-2.34, 3.17, 25.65], [-4.54, 4.82, 25.55], [-2.26, 6.44, 25.58], [-4.55, 0.09, 27.64], [-2.33, 1.59, 27.96], [-4.56, 3.39, 28.06], [-11.4, 3.28, 7.45], [-0.0, 4.96, 7.4], [-11.41, 0.13, 7.12], [-13.68, 0.0, 9.61], [-11.4, 1.58, 9.64], [-0.0, 3.2, 9.62], [-11.4, 3.22, 11.91], [0.0, 4.84, 11.91], [-11.4, 0.0, 11.91], [-9.12, 0.0, 14.19], [-11.4, 1.61, 14.19], [0.0, 3.22, 14.19], [-11.4, 3.22, 16.47], [-9.12, 4.84, 16.47], [-11.4, 0.0, 16.47], [0.0, 0.0, 18.75], [-11.4, 1.61, 18.75], [-9.12, 3.22, 18.75], [-11.4, 3.22, 21.03], [0.0, 4.84, 21.03], [-11.4, 0.0, 21.03], [0.0, 0.0, 23.31], [-11.4, 1.61, 23.31], [0.0, 3.22, 23.31], [-11.43, 3.23, 25.6], [-0.01, 4.84, 25.58], [-11.4, 6.43, 25.58], [-0.02, 6.44, 27.94], [-11.37, 1.55, 27.75], [-0.2, 3.35, 27.89], [-1.96, 5.83, 40.9], [-4.5, 4.64, 40.49], [-4.15, 0.57, 40.44], [-6.62, 6.42, 39.89], [-6.75, 3.83, 40.21], [-2.39, 3.88, 39.48], [-2.07, 1.54, 39.25], [-4.77, 2.38, 38.92], [-0.69, 5.42, 38.45], [-3.55, 5.8, 38.12], [-6.18, 4.65, 37.77], [-5.91, 0.62, 37.44], [-1.62, 3.19, 36.95], [-1.6, 0.67, 36.95], [-4.24, 3.88, 36.49], [-3.89, 1.49, 36.28], [-6.51, 2.58, 35.77], [-2.59, 5.39, 35.46], [-5.49, 5.8, 35.13], [-1.31, 1.49, 34.67], [-0.92, 3.9, 34.43], [-3.56, 3.19, 33.95], [-3.56, 0.66, 33.94], [-6.09, 3.87, 33.48], [-5.78, 1.5, 33.07], [-1.57, 5.82, 32.72], [-4.43, 5.38, 32.41], [-0.61, 2.63, 32.21], [-3.18, 1.53, 31.6], [-2.69, 3.9, 31.41], [-5.29, 3.23, 30.72], [-5.28, 0.59, 30.69], [-1.2, 0.66, 30.49], [-0.56, 4.74, 30.2], [-3.25, 5.77, 29.78], [-6.42, 5.41, 29.24], [-8.8, 2.6, 40.9], [-11.34, 1.41, 40.49], [-10.99, 3.79, 40.44], [-13.46, 3.2, 39.89], [-13.59, 0.61, 40.21], [-9.23, 0.66, 39.48], [-8.92, 4.77, 39.25], [-11.61, 5.61, 38.92], [-7.53, 2.19, 38.45], [-10.39, 2.58, 38.12], [-13.02, 1.42, 37.77], [-12.75, 3.84, 37.44], [-8.46, 6.42, 36.95], [-8.45, 3.89, 36.95], [-11.08, 0.65, 36.49], [-10.73, 4.71, 36.28], [-13.35, 5.8, 35.77], [-9.43, 2.16, 35.46], [-12.33, 2.57, 35.13], [-8.15, 4.73, 34.63], [-7.73, 0.67, 34.42], [-10.48, 6.42, 33.98], [-10.44, 3.85, 33.96], [-13.01, 0.64, 33.47], [-12.63, 4.71, 33.08], [-8.42, 2.57, 32.79], [-11.41, 2.14, 32.4], [-7.24, 5.7, 32.12], [-9.85, 4.72, 31.73], [-9.54, 0.65, 31.6], [-11.39, 6.3, 30.04], [-11.99, 4.06, 30.72], [-7.88, 3.84, 30.48], [-7.53, 1.41, 30.37], [-10.09, 2.55, 29.99], [-12.95, 1.98, 29.92]], "largest_force_eV_per_A": 0.02}, "notes_on_the_results": {"warnings": ["A negative barrier's size isn't reliable, since the edges were corrected after the charge had settled, and the k-mesh misses the band's extremum. It means that there is little or no barrier, and that the other is about the gap."]}, "run_times": ["structure search with the learned potential PET-MAD and D3 (162 atoms): 299 s on 16 vCPUs (AMD EPYC).", "r²SCAN+rVV10 potentials and edges of a bulk crystal in our DFT code (3 atoms): 4 s on 16 vCPUs (AMD EPYC).", "HSE06 band edges of a bulk crystal in our DFT code (3 atoms): 10 s on 16 vCPUs (AMD EPYC).", "r²SCAN+rVV10 relaxation of a slab in our DFT code, 7 runs (72 to 162 atoms): 114 to 1,588 s each on 16 vCPUs (AMD EPYC, Intel Xeon).", "r²SCAN+rVV10 single point of a slab in our DFT code, 3 runs (162 atoms): 191 to 312 s each on 60 vCPUs (AMD EPYC, Intel Xeon).", "r²SCAN+rVV10 single point of a slab in our DFT code, 4 runs (72 to 90 atoms): 92 to 228 s each on 16 vCPUs (Intel Xeon)."]}